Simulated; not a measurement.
{"material": "F-43m GaAs(110) on F-43m ZnSe(110)", "family": "junctions of semiconductors and insulators", "design": {"substrate": "ZnSe", "film": "GaAs", "fit": 1}, "method": "One abrupt interface between two stoichiometric slabs in vacuum, at 0 K, with the film strained to the substrate. Indices are on the axes of each space group's standard setting. Each crystal was relaxed beforehand in r²SCAN+rVV10 in VASP. The learned potential PET-MAD ranked its faces and endings, and with D3 chose the arrangement, and but for magnetic metals and some other magnets set the film's thinning and inner displacements and each slab's far face, which DFT holds as they are. r²SCAN+rVV10 in our DFT code (PAW, 480 eV, dipole correction) relaxed up to 6 Å on each side of the interface, and the same atoms of each slab alone, for up to three pairs of endings. The values are those of the pair with the highest work of separation less the cost of its two cuts, which is the potential's less what the bare slabs gain in DFT. Band edges are those of the unstrained bulk crystals in HSE06, plus any spin–orbit shift from r²SCAN in VASP, lined up by the atoms' potentials in each slab's middle, and followed to the interface along any field there.", "check_against_measurements": {"summary": "The valence offsets were compared with published measurements on 103 pairs, whatever face was measured, and the conduction offsets on 40, many of them derived from measured gaps. They were 0.91 and 0.93 eV off (root mean square). Half of the valence offsets were within 0.38 eV, but 19 missed by over 1 eV, and the worst by 3.9 eV. Sorted afterwards, those with a face that is said to be made neutral by a partly filled plane, or with a warning of a field, did no better than predicting no change, and those with a gap of over 6 eV were about 1.2 eV off. The work and the dipole are unchecked. About a fifth of the library was added after this comparison: most of its magnets, ordered alloys and semimetals, every crystal of over 24 atoms, and those with Pr, Nd or a noble gas.", "properties": {"valence offset": {"bar": "missed, with a mean error in a change of 0.92 eV, against a bar of 0.35 and 1.76 for predicting no change", "least_change_taken_as_resolved": "0.95 eV"}, "conduction offset": {"bar": "missed, with a mean error in a change of 0.70 eV, against a bar of 0.35 and 1.42 for predicting no change", "least_change_taken_as_resolved": "0.95 eV"}}}, "known_limit": "Our DFT code often warns that a k-mesh, which is shifted off Γ, lacks the crystal's symmetry. For 107 bulk crystals with that warning, the HSE06 gaps were within 0.1 eV of VASP's. Its effect on the slabs is untested.", "warnings": ["Nothing tests how far the two crystals would react in time, or whether this interface could be grown. Other faces, endings or oxygen contents can give very different values."], "substrate": {"formula": "ZnSe", "space_group": "F-43m", "lattice_lengths_A": [5.645, 5.645, 5.645], "face": "(110)", "cells_in_the_ending": 1, "outer_planes_before_relaxing": "ZnSe, ZnSe at 2.0 Å", "on_the_relaxed_bare_face": "each element's outermost atom lies at a depth of 0.0 Å for Se and 0.6 Å for Zn", "hse06_gap_eV": 2.34, "r2scan_rvv10_gap_without_spin_orbit_coupling_eV": 1.87, "spin_orbit_coupling_included": true, "bare_ionisation_energy_eV": 6.18, "bare_electron_affinity_eV": 3.84}, "film": {"formula": "GaAs", "space_group": "F-43m", "lattice_lengths_A": [5.65, 5.65, 5.65], "face": "(110)", "cells_in_the_ending": 1, "outer_planes_before_relaxing": "GaAs, GaAs at 2.0 Å", "on_the_relaxed_bare_face": "each element's outermost atom lies at a depth of 0.0 Å for As and 0.7 Å for Ga", "note": "The lattice lengths are the unstrained crystal's, and the bare levels the strained film's.", "hse06_gap_eV": 1.31, "r2scan_rvv10_gap_without_spin_orbit_coupling_eV": 1.02, "spin_orbit_coupling_included": true, "bare_ionisation_energy_eV": 5.16, "bare_electron_affinity_eV": 3.86}, "fit": "1 cell of GaAs(110) on 1 of ZnSe(110), with [1-10] along [1-10], in 22.5 Å² and 44 atoms; the film is strained by −0.1% and −0.1% in the plane and +0.2% along its normal", "values": {"valence_offset_eV": 1.03, "conduction_offset_eV": -0.01, "work_of_separation_J_per_m2": 1.35, "shortest_distance_across_A": 2.4, "interface_dipole_eV": 0.01, "alignment": "between types I and II, as the two conduction edges are nearly level"}, "standard_errors": {}, "definitions": {"valence_offset_eV": "The film's valence edge less the substrate's.", "conduction_offset_eV": "The film's conduction edge less the substrate's.", "work_of_separation_J_per_m2": "The energy to part the interface into two relaxed slabs, with the film still strained.", "shortest_distance_across_A": "The shortest distance between an atom of the substrate and one of the film.", "interface_dipole_eV": "How far joining raises the film's levels against the substrate's, from where a common vacuum level puts them."}, "search": ["the learned potential PET-MAD, with D3's dispersion, relaxed 32 placings, and has a work of separation of 1.31 J/m² for this one", "ZnSe ends, before relaxing and in one cell of its face, in ZnSe, ZnSe at 2.0 Å", "GaAs ends, before relaxing and in one cell of its face, in GaAs, GaAs at 2.0 Å"], "other_endings": [], "bonding": "shortest distance across 2.40 Å (As–Zn, the film's atom first); contacts within 1.17 times their covalent radii and 0.7 Å of both atoms' shortest: As–Zn 4.4 per nm² at 2.40 Å, Ga–Se 4.4 per nm² at 2.48 Å", "structure": {"cell_A": [[3.991, 0.0, 0.0], [0.0, 5.645, 0.0], [0.0, 0.0, 56.0]], "symbols": "Zn Se Zn Se Zn Se Zn Se Zn Se Zn Se Zn Se Zn Se Zn Se Zn Se Ga As Ga As Ga As Ga As Ga As Ga As Ga As Ga As Ga As Ga As Ga As Ga As", "substrate_atoms": 20, "positions_from_the_learned_potential_A": [[1.99, 3.24, 7.47], [3.99, 4.36, 6.84], [0.0, 5.63, 8.9], [2.0, 1.41, 9.01], [2.0, 2.83, 11.0], [0.0, 4.25, 10.96], [0.0, 0.0, 12.97], [2.0, 1.41, 12.97], [2.0, 2.82, 14.97], [0.0, 4.23, 14.97], [0.0, 0.0, 16.97], [2.0, 1.41, 16.97], [2.0, 2.82, 18.96], [0.0, 4.23, 18.96], [0.0, 0.0, 20.94], [1.99, 1.41, 20.96], [2.0, 2.83, 22.94], [0.0, 4.24, 22.94], [3.99, 5.57, 24.99], [1.99, 1.38, 24.93], [3.98, 0.24, 48.49], [1.99, 1.43, 49.16], [2.0, 2.65, 47.01], [3.99, 4.07, 46.91], [3.99, 5.5, 44.91], [1.99, 1.28, 44.94], [1.99, 2.66, 42.92], [3.99, 4.07, 42.92], [3.99, 5.48, 40.92], [1.99, 1.25, 40.92], [1.99, 2.66, 38.92], [3.99, 4.07, 38.92], [3.99, 5.48, 36.92], [1.99, 1.25, 36.92], [1.99, 2.66, 34.92], [3.99, 4.07, 34.92], [3.99, 5.48, 32.92], [1.99, 1.25, 32.92], [1.99, 2.66, 30.92], [3.99, 4.08, 30.93], [3.99, 5.48, 28.93], [1.99, 1.25, 28.93], [2.0, 2.74, 27.0], [0.0, 4.13, 26.91]], "relaxed_positions_A": [[1.99, 3.24, 7.47], [3.99, 4.36, 6.84], [0.0, 5.63, 8.9], [2.0, 1.41, 9.01], [2.0, 2.83, 11.0], [0.0, 4.25, 10.96], [0.0, 0.0, 12.97], [2.0, 1.41, 12.97], [2.0, 2.82, 14.97], [0.0, 4.23, 14.97], [0.0, 0.0, 16.97], [2.0, 1.41, 16.97], [2.0, 2.82, 18.96], [0.0, 4.23, 18.96], [0.0, 0.0, 20.94], [1.99, 1.41, 20.96], [2.0, 2.83, 22.94], [0.0, 4.24, 22.94], [3.99, 5.57, 24.99], [1.99, 1.38, 24.93], [3.98, 0.24, 48.49], [1.99, 1.43, 49.16], [2.0, 2.65, 47.01], [3.99, 4.07, 46.91], [3.99, 5.5, 44.91], [1.99, 1.28, 44.94], [1.99, 2.66, 42.92], [3.99, 4.07, 42.92], [3.99, 5.48, 40.92], [1.99, 1.25, 40.92], [1.99, 2.66, 38.92], [3.99, 4.07, 38.92], [3.99, 5.48, 36.92], [1.99, 1.25, 36.92], [1.99, 2.66, 34.92], [3.99, 4.07, 34.92], [3.99, 5.48, 32.92], [1.99, 1.25, 32.92], [1.99, 2.66, 30.92], [3.99, 4.08, 30.93], [3.99, 5.48, 28.93], [1.99, 1.25, 28.93], [2.0, 2.74, 27.0], [0.0, 4.13, 26.91]], "largest_force_eV_per_A": 0.063}, "run_times": ["structure search with the learned potential PET-MAD and D3 (44 atoms): 102 s on 16 vCPUs (AMD EPYC).", "r²SCAN+rVV10 potentials and edges of a bulk crystal in our DFT code, 2 runs (2 atoms): 5 to 9 s each on 16 vCPUs (Intel Xeon).", "HSE06 band edges of a bulk crystal in our DFT code, 2 runs (2 atoms): 6 to 11 s each on 16 vCPUs (AMD EPYC, Intel Xeon).", "r²SCAN+rVV10 relaxation of a slab in our DFT code, 3 runs (20 to 44 atoms): 33 to 52 s each on 16 vCPUs (AMD EPYC, Intel Xeon).", "r²SCAN+rVV10 single point of a slab in our DFT code, 3 runs (20 to 44 atoms): 16 to 51 s each on 16 vCPUs (AMD EPYC, Intel Xeon)."]}